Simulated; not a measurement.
{"material": "Fd-3m TiW(110) [bcc (110)] on Pm-3m KMgH₃(110)", "family": "metals on semiconductors and insulators", "design": {"substrate": "KMgH3", "film": "TiW", "fit": 1}, "method": "One abrupt interface between two stoichiometric slabs in vacuum, at 0 K, with the film strained to the substrate. Indices are on the axes of each space group's standard setting. Each crystal was relaxed beforehand in r²SCAN+rVV10 in VASP. The learned potential PET-MAD ranked its faces and endings, and with D3 chose the arrangement, and but for magnetic metals and some other magnets set the film's thinning and inner displacements and each slab's far face, which DFT holds as they are. r²SCAN+rVV10 in our DFT code (PAW, 480 eV, dipole correction) relaxed up to 6 Å on each side of the interface, and the same atoms of each slab alone, for up to three pairs of endings. The values are those of the pair with the highest work of separation less the cost of its two cuts, which is the potential's less what the bare slabs gain in DFT. Band edges are those of the unstrained bulk crystals in HSE06, plus any spin–orbit shift from r²SCAN in VASP, lined up by the atoms' potentials in each slab's middle, and followed to the interface along any field there.", "check_against_measurements": {"summary": "The barriers were compared with published measurements on 249 pairs, whatever face was measured and with a pair's two barriers related by its measured gap, and were 0.45 eV off for electrons and 0.53 for holes (root mean square), with the largest misses on wide gaps. Their differences between two substrates under one metal beat predicting none, though for electrons only narrowly without the gaps of over 5 eV, but those between two metals on one substrate didn't: they were 0.44 eV off against 0.38, though 70% of those measured at 0.2 eV or more had the right sign. The works were compared with those of 62 pairs, mostly from liquid drops on ceramics or glass and then raised by 28% (the median by which the solid metals' calculated surface energies exceed their liquids' measured surface tensions), and were 0.76 J/m² too high on average, most of all on nitrides, SiC and diamond, and their differences were worse than predicting none (1.04 against 0.54 J/m²). The dipole is unchecked. Where two metals' barriers were calculated to differ by 0.65 eV or more, the measured difference was typically a third of that, so a ranking of metals is the calculation's, and may not hold in real contacts. The 25 electron barriers that were calculated at 0.6 eV or less, with 1.5 eV or more for holes, were 0.5 eV too low on average. About a fifth of the library was added after this comparison: most of its magnets, ordered alloys and semimetals, every crystal of over 24 atoms, and those with Pr, Nd or a noble gas. Eleven electron barriers with those metals, seven of them Cr's, were then 0.77 eV off, or 0.43 without Cr on BN, which was 2.2 eV too low. Three more were stopped unfinished.", "properties": {"electron barrier": {"bar": "missed, with an error in a change of substrate of 0.63 eV, against a bar of 0.40 and 1.31 for predicting no change", "least_change_taken_as_resolved": "0.65 eV"}, "hole barrier": {"bar": "missed, with an error in a change of substrate of 0.80 eV, against a bar of 0.40 and 1.71 for predicting no change", "least_change_taken_as_resolved": "0.8 eV"}}, "failed": {"a barrier's change between two metals on one substrate": "an error of 0.44 eV, against a bar of 0.40 and 0.38 for predicting no change", "work of separation": "an error in a change of 1.04 J/m², against a bar of 0.45 and 0.54 for predicting no change"}}, "known_limit": "Against measurements of liquid metals on crystals with a gap, this method's works of separation did worse than predicting no change. They are those of ideal, clean faces, and can be many times the measured ones, above all on diamond, SiC and nitrides.", "warnings": ["TiW is a small ordered cell, which stands for a crystal whose mixed atoms are usually disordered.", "Nothing tests how far the two crystals would react in time, or whether this interface could be grown. Other faces, endings or oxygen contents can give very different values."], "caution": "Some of these results are doubtful; see the notes after them.", "substrate": {"formula": "KMgH3", "space_group": "Pm-3m", "lattice_lengths_A": [3.974, 3.974, 3.974], "face": "(110)", "cells_in_the_ending": 1, "outer_planes_before_relaxing": "H, KMgH at 1.4 Å, H₂ at 2.8 Å (the cut goes through a plane of H₂, and leaves it partly filled, with H)", "on_the_relaxed_bare_face": "each element's outermost atom lies at a depth of 0.0 Å for H, 1.0 Å for K and 1.4 Å for Mg", "hse06_gap_eV": 3.62, "r2scan_rvv10_gap_without_spin_orbit_coupling_eV": 3.22, "spin_orbit_coupling_included": false, "bare_ionisation_energy_eV": 6.02, "bare_electron_affinity_eV": 2.4}, "film": {"formula": "TiW", "space_group": "Fd-3m", "lattice_lengths_A": [6.341, 6.341, 6.341], "face": "(110)", "cells_in_the_ending": 1, "outer_planes_before_relaxing": "Ti₂W₂, Ti₂W₂ at 2.2 Å", "on_the_relaxed_bare_face": "each element's outermost atom lies at a depth of 0.0 Å for Ti and 0.2 Å for W", "note": "The lattice lengths are the unstrained crystal's, and the bare levels the strained film's.", "bare_work_function_eV": 4.59}, "fit": "3 cells of TiW(110) on 4 of KMgH₃(110), with [1-1-2] along [001], in 89.3 Å² and 212 atoms; the film is strained by +2.3% and +2.3% in the plane and −2.6% along its normal", "values": {"electron_barrier_eV": 0.46, "hole_barrier_eV": 3.16, "work_of_separation_J_per_m2": 1.81, "shortest_distance_across_A": 1.85, "interface_dipole_eV": 1.74}, "standard_errors": {}, "definitions": {"electron_barrier_eV": "The substrate's conduction edge less the Fermi level.", "hole_barrier_eV": "The Fermi level less the substrate's valence edge.", "work_of_separation_J_per_m2": "The energy to part the interface into two relaxed slabs, with the film still strained.", "shortest_distance_across_A": "The shortest distance between an atom of the substrate and one of the film.", "interface_dipole_eV": "How far joining raises the film's levels against the substrate's, from where a common vacuum level puts them."}, "search": ["the learned potential PET-MAD, with D3's dispersion, relaxed 32 placings, and has a work of separation of 1.88 J/m² for this one", "KMgH₃ ends, before relaxing and in one cell of its face, in H, KMgH at 1.4 Å, H₂ at 2.8 Å (the cut goes through a plane of H₂, and leaves it partly filled, with H)", "TiW ends, before relaxing and in one cell of its face, in Ti₂W₂, Ti₂W₂ at 2.2 Å", "TiW's indices are on its ordered cell's axes, and its (110) is the (110) face of its parent bcc"], "other_endings": [], "bonding": "shortest distance across 1.85 Å (Ti–H, the film's atom first); contacts within 1.17 times their covalent radii and 0.7 Å of both atoms' shortest: Ti–H 10.1 per nm² at 1.85–2.11 Å, W–H 6.7 per nm² at 1.89–2.00 Å, W–Mg 2.2 per nm² at 3.16–3.26 Å", "structure": {"cell_A": [[7.947, 0.0, 0.0], [0.0, 11.239, 0.0], [0.0, 0.0, 46.08]], "symbols": "H K Mg H H H K Mg H H H K Mg H H H K Mg H H H K Mg H H H K Mg H H H K Mg H H H K Mg H H H K Mg H H H K Mg H H H K Mg H H H K Mg H H H K Mg H H H K Mg H H H K Mg H H H K Mg H H H K Mg H H H K Mg H H H K Mg H H H K Mg H H H K Mg H H H K Mg H H H K Mg H H H K Mg H H H K Mg H H H K Mg H H H K Mg H H H K Mg H H Ti Ti W W Ti Ti W W Ti Ti W W Ti Ti W W Ti Ti W W Ti Ti W W Ti Ti W W Ti Ti W W Ti Ti W W Ti Ti W W Ti Ti W W Ti Ti W W Ti Ti W W Ti Ti W W Ti Ti W W Ti Ti W W Ti Ti W W Ti Ti W W", "substrate_atoms": 140, "positions_from_the_learned_potential_A": [[1.99, 4.11, 7.12], [7.95, 11.14, 8.14], [1.99, 2.91, 8.48], [7.94, 2.63, 8.46], [1.98, 1.32, 9.65], [1.98, 4.16, 9.89], [7.95, 2.78, 11.19], [1.99, 11.23, 11.15], [7.95, 0.01, 11.17], [1.99, 4.21, 12.57], [1.99, 1.4, 12.57], [0.0, 0.0, 13.98], [1.99, 2.81, 13.98], [0.0, 2.81, 13.98], [1.99, 1.4, 15.38], [1.99, 4.21, 15.38], [0.0, 2.81, 16.78], [1.99, 0.0, 16.78], [0.0, 0.0, 16.78], [1.99, 4.21, 18.19], [1.99, 1.4, 18.19], [0.0, 0.0, 19.59], [1.99, 2.81, 19.59], [0.0, 2.81, 19.59], [1.98, 1.42, 21.03], [1.98, 4.2, 21.04], [0.0, 2.81, 22.41], [1.99, 0.0, 22.37], [0.0, 11.22, 22.41], [1.91, 4.2, 23.92], [1.9, 1.42, 23.89], [0.01, 11.17, 25.05], [2.19, 2.78, 25.36], [0.11, 4.04, 26.68], [2.44, 5.83, 27.12], [1.99, 9.73, 7.12], [7.95, 5.52, 8.14], [1.99, 8.53, 8.48], [7.94, 8.25, 8.46], [1.98, 6.94, 9.65], [1.98, 9.78, 9.89], [7.95, 8.4, 11.19], [1.99, 5.61, 11.15], [7.95, 5.62, 11.17], [1.99, 9.83, 12.57], [1.99, 7.02, 12.57], [0.0, 5.62, 13.98], [1.99, 8.43, 13.98], [0.0, 8.43, 13.98], [1.99, 7.02, 15.38], [1.99, 9.83, 15.38], [0.0, 8.43, 16.78], [1.99, 5.62, 16.78], [0.0, 5.62, 16.78], [1.99, 9.83, 18.19], [1.99, 7.02, 18.19], [0.0, 5.62, 19.59], [1.99, 8.43, 19.59], [0.0, 8.43, 19.59], [2.0, 7.03, 21.02], [2.0, 9.83, 21.03], [0.0, 8.43, 22.35], [2.0, 5.63, 22.38], [0.01, 5.64, 22.39], [2.08, 9.87, 23.86], [2.08, 7.05, 23.87], [0.01, 5.75, 24.99], [1.89, 8.54, 25.29], [0.03, 8.44, 24.84], [2.21, 0.21, 26.95], [5.96, 4.11, 7.12], [3.97, 11.14, 8.14], [5.96, 2.91, 8.48], [3.97, 2.63, 8.46], [5.96, 1.32, 9.65], [5.96, 4.16, 9.89], [3.97, 2.78, 11.19], [5.96, 11.23, 11.15], [3.97, 0.01, 11.17], [5.96, 4.21, 12.57], [5.96, 1.4, 12.57], [3.97, 0.0, 13.98], [5.96, 2.81, 13.98], [3.97, 2.81, 13.98], [5.96, 1.4, 15.38], [5.96, 4.21, 15.38], [3.97, 2.81, 16.78], [5.96, 0.0, 16.78], [3.97, 0.0, 16.78], [5.96, 4.21, 18.19], [5.96, 1.4, 18.19], [3.97, 0.0, 19.59], [5.96, 2.81, 19.59], [3.97, 2.81, 19.59], [5.97, 1.41, 21.03], [5.97, 4.2, 21.03], [3.97, 2.81, 22.34], [5.96, 11.23, 22.38], [3.97, 0.03, 22.41], [6.05, 4.19, 23.89], [6.03, 1.39, 23.87], [3.97, 0.0, 25.0], [5.73, 2.74, 25.31], [3.96, 2.78, 24.84], [5.71, 5.3, 27.05], [5.96, 9.73, 7.12], [3.97, 5.52, 8.14], [5.96, 8.53, 8.48], [3.97, 8.25, 8.46], [5.96, 6.94, 9.65], [5.96, 9.78, 9.89], [3.97, 8.4, 11.19], [5.96, 5.61, 11.15], [3.97, 5.62, 11.17], [5.96, 9.83, 12.57], [5.96, 7.02, 12.57], [3.97, 5.62, 13.98], [5.96, 8.43, 13.98], [3.97, 8.43, 13.98], [5.96, 7.02, 15.38], [5.96, 9.83, 15.38], [3.97, 8.43, 16.78], [5.96, 5.62, 16.78], [3.97, 5.62, 16.78], [5.96, 9.83, 18.19], [5.96, 7.02, 18.19], [3.97, 5.62, 19.59], [5.96, 8.43, 19.59], [3.97, 8.43, 19.59], [5.96, 7.03, 21.02], [5.96, 9.82, 21.02], [3.98, 8.42, 22.41], [5.97, 5.61, 22.37], [3.98, 5.59, 22.4], [5.89, 9.83, 23.88], [5.91, 7.02, 23.85], [4.0, 5.61, 25.0], [6.11, 8.37, 25.31], [4.03, 8.41, 25.7], [5.91, 10.67, 27.04], [5.43, 4.55, 38.96], [5.38, 7.39, 38.96], [2.77, 9.24, 38.8], [2.74, 6.44, 38.8], [4.07, 8.31, 36.75], [1.44, 7.36, 36.75], [4.08, 5.5, 36.79], [6.73, 6.44, 36.79], [5.41, 4.56, 34.57], [5.41, 7.37, 34.57], [2.75, 9.25, 34.57], [2.76, 6.43, 34.57], [4.08, 8.31, 32.37], [1.44, 7.35, 32.4], [4.07, 5.5, 32.41], [6.74, 6.43, 32.4], [5.4, 4.56, 30.25], [5.39, 7.4, 30.18], [2.76, 9.22, 30.16], [2.74, 6.43, 30.2], [4.05, 8.31, 27.7], [1.38, 7.32, 28.08], [4.06, 5.49, 28.14], [6.6, 6.58, 28.15], [0.13, 8.29, 38.96], [0.08, 11.14, 38.96], [5.42, 1.75, 38.8], [5.39, 10.19, 38.8], [6.72, 0.82, 36.75], [4.09, 11.11, 36.75], [6.73, 9.24, 36.79], [1.43, 10.18, 36.79], [0.11, 8.31, 34.57], [0.11, 11.11, 34.57], [5.4, 1.75, 34.57], [5.41, 10.18, 34.57], [6.73, 0.83, 32.39], [4.09, 11.11, 32.4], [6.72, 9.26, 32.4], [1.44, 10.17, 32.4], [0.12, 8.31, 30.25], [0.12, 11.12, 30.22], [5.42, 1.76, 30.16], [5.41, 10.19, 30.19], [6.78, 0.91, 28.04], [4.13, 11.11, 28.06], [6.73, 9.29, 28.11], [1.46, 10.14, 28.11], [2.78, 0.8, 38.96], [2.73, 3.64, 38.96], [0.12, 5.49, 38.8], [0.09, 2.69, 38.8], [1.42, 4.57, 36.75], [6.74, 3.62, 36.75], [1.43, 1.75, 36.79], [4.08, 2.69, 36.79], [2.76, 0.81, 34.57], [2.76, 3.62, 34.57], [0.1, 5.5, 34.57], [0.11, 2.68, 34.57], [1.43, 4.56, 32.37], [6.74, 3.63, 32.38], [1.42, 1.76, 32.4], [4.09, 2.68, 32.4], [2.78, 0.8, 30.23], [2.77, 3.6, 30.2], [0.1, 5.5, 30.17], [0.11, 2.7, 30.16], [1.42, 4.39, 27.99], [6.7, 3.79, 27.97], [1.6, 1.61, 28.1], [4.08, 2.68, 28.08]], "relaxed_positions_A": [[1.99, 4.11, 7.12], [7.95, 11.14, 8.14], [1.99, 2.91, 8.48], [7.94, 2.63, 8.46], [1.98, 1.32, 9.65], [1.98, 4.16, 9.89], [7.95, 2.78, 11.19], [1.99, 11.23, 11.15], [7.95, 0.01, 11.17], [1.99, 4.21, 12.57], [1.99, 1.4, 12.57], [0.0, 0.0, 13.98], [1.99, 2.81, 13.98], [0.0, 2.81, 13.98], [1.99, 1.4, 15.38], [1.99, 4.21, 15.38], [0.0, 2.81, 16.78], [1.99, 0.0, 16.78], [0.0, 0.0, 16.78], [1.99, 4.21, 18.19], [1.99, 1.4, 18.19], [0.0, 0.0, 19.59], [1.99, 2.81, 19.59], [0.0, 2.81, 19.59], [1.98, 1.41, 21.01], [1.98, 4.2, 21.02], [-0.0, 2.8, 22.44], [1.98, 0.0, 22.4], [0.0, 11.21, 22.38], [1.89, 4.19, 23.95], [1.9, 1.39, 23.9], [-0.0, 11.16, 25.05], [2.2, 2.77, 25.43], [0.11, 4.15, 26.76], [2.43, 5.89, 27.15], [1.99, 9.73, 7.12], [7.95, 5.52, 8.14], [1.99, 8.53, 8.48], [7.94, 8.25, 8.46], [1.98, 6.94, 9.65], [1.98, 9.78, 9.89], [7.95, 8.4, 11.19], [1.99, 5.61, 11.15], [7.95, 5.62, 11.17], [1.99, 9.83, 12.57], [1.99, 7.02, 12.57], [0.0, 5.62, 13.98], [1.99, 8.43, 13.98], [0.0, 8.43, 13.98], [1.99, 7.02, 15.38], [1.99, 9.83, 15.38], [0.0, 8.43, 16.78], [1.99, 5.62, 16.78], [0.0, 5.62, 16.78], [1.99, 9.83, 18.19], [1.99, 7.02, 18.19], [0.0, 5.62, 19.59], [1.99, 8.43, 19.59], [0.0, 8.43, 19.59], [2.0, 7.02, 21.0], [1.99, 9.83, 21.01], [0.0, 8.42, 22.35], [1.99, 5.62, 22.4], [0.0, 5.62, 22.37], [2.07, 9.86, 23.87], [2.06, 7.03, 23.85], [0.01, 5.74, 25.02], [1.89, 8.52, 25.36], [0.02, 8.43, 24.79], [2.34, 0.19, 27.06], [5.96, 4.11, 7.12], [3.97, 11.14, 8.14], [5.96, 2.91, 8.48], [3.97, 2.63, 8.46], [5.96, 1.32, 9.65], [5.96, 4.16, 9.89], [3.97, 2.78, 11.19], [5.96, 11.23, 11.15], [3.97, 0.01, 11.17], [5.96, 4.21, 12.57], [5.96, 1.4, 12.57], [3.97, 0.0, 13.98], [5.96, 2.81, 13.98], [3.97, 2.81, 13.98], [5.96, 1.4, 15.38], [5.96, 4.21, 15.38], [3.97, 2.81, 16.78], [5.96, 0.0, 16.78], [3.97, 0.0, 16.78], [5.96, 4.21, 18.19], [5.96, 1.4, 18.19], [3.97, 0.0, 19.59], [5.96, 2.81, 19.59], [3.97, 2.81, 19.59], [5.97, 1.4, 21.01], [5.97, 4.2, 21.01], [3.96, 2.8, 22.34], [5.96, 11.22, 22.39], [3.97, 0.02, 22.38], [6.04, 4.16, 23.91], [6.02, 1.37, 23.88], [3.99, -0.07, 25.02], [5.69, 2.7, 25.38], [3.94, 2.73, 24.8], [5.73, 5.34, 27.09], [5.96, 9.73, 7.12], [3.97, 5.52, 8.14], [5.96, 8.53, 8.48], [3.97, 8.25, 8.46], [5.96, 6.94, 9.65], [5.96, 9.78, 9.89], [3.97, 8.4, 11.19], [5.96, 5.61, 11.15], [3.97, 5.62, 11.17], [5.96, 9.83, 12.57], [5.96, 7.02, 12.57], [3.97, 5.62, 13.98], [5.96, 8.43, 13.98], [3.97, 8.43, 13.98], [5.96, 7.02, 15.38], [5.96, 9.83, 15.38], [3.97, 8.43, 16.78], [5.96, 5.62, 16.78], [3.97, 5.62, 16.78], [5.96, 9.83, 18.19], [5.96, 7.02, 18.19], [3.97, 5.62, 19.59], [5.96, 8.43, 19.59], [3.97, 8.43, 19.59], [5.95, 7.01, 21.0], [5.95, 9.83, 21.0], [3.98, 8.41, 22.44], [5.96, 5.6, 22.4], [3.97, 5.57, 22.38], [5.9, 9.81, 23.86], [5.91, 6.99, 23.86], [3.98, 5.62, 25.02], [6.11, 8.36, 25.38], [4.03, 8.39, 25.68], [5.93, 10.72, 27.08], [5.42, 4.57, 38.96], [5.37, 7.41, 38.95], [2.76, 9.26, 38.8], [2.73, 6.46, 38.8], [4.07, 8.34, 36.74], [1.43, 7.39, 36.74], [4.07, 5.52, 36.79], [6.72, 6.46, 36.79], [5.4, 4.58, 34.57], [5.4, 7.39, 34.57], [2.75, 9.27, 34.57], [2.75, 6.45, 34.57], [4.08, 8.33, 32.38], [1.45, 7.36, 32.38], [4.06, 5.52, 32.41], [6.73, 6.46, 32.4], [5.39, 4.57, 30.24], [5.38, 7.4, 30.18], [2.77, 9.25, 30.17], [2.75, 6.44, 30.2], [4.04, 8.31, 27.74], [1.32, 7.34, 28.1], [4.06, 5.5, 28.17], [6.63, 6.61, 28.16], [0.12, 8.32, 38.96], [0.08, 11.16, 38.95], [5.41, 1.77, 38.8], [5.38, 10.21, 38.8], [6.72, 0.84, 36.74], [4.08, 11.13, 36.74], [6.72, 9.27, 36.79], [1.43, 10.2, 36.79], [0.1, 8.33, 34.57], [0.1, 11.14, 34.57], [5.4, 1.78, 34.57], [5.4, 10.2, 34.57], [6.71, 0.87, 32.38], [4.08, 11.12, 32.4], [6.71, 9.29, 32.41], [1.44, 10.18, 32.41], [0.1, 8.33, 30.25], [0.13, 11.13, 30.23], [5.42, 1.78, 30.16], [5.41, 10.2, 30.21], [6.87, 0.92, 28.04], [4.15, 11.13, 28.09], [6.77, 9.3, 28.13], [1.44, 10.15, 28.12], [2.77, 0.82, 38.96], [2.72, 3.67, 38.95], [0.11, 5.52, 38.8], [0.08, 2.72, 38.8], [1.42, 4.59, 36.74], [6.73, 3.64, 36.74], [1.43, 1.77, 36.79], [4.07, 2.71, 36.79], [2.75, 0.84, 34.57], [2.75, 3.65, 34.57], [0.1, 5.52, 34.57], [0.1, 2.71, 34.57], [1.41, 4.55, 32.38], [6.74, 3.66, 32.37], [1.42, 1.77, 32.41], [4.1, 2.69, 32.41], [2.79, 0.82, 30.24], [2.76, 3.62, 30.22], [0.09, 5.52, 30.22], [0.12, 2.7, 30.19], [1.44, 4.42, 28.03], [6.69, 3.81, 27.99], [1.58, 1.65, 28.12], [4.08, 2.71, 28.1]], "largest_force_eV_per_A": 0.072}, "notes_on_the_results": {"warnings": ["KMgH₃'s bare levels, and so the dipole, are those of its partly filled plane, and may be far from a real surface's. So may the line-up, where the crystals hardly bond.", "The joined cell has rearranged, moving an atom of H in KMgH₃ by 2.1 Å, and another search could end elsewhere.", "The crystals have begun to react or mix, and the values include that. These atoms have lost at least half of their shortest bonds to their own crystal, and are bonded to the other: 1 H of KMgH₃ (from Mg to Ti) and 4 H of KMgH₃ (from Mg to W).", "Alone, the slab of KMgH₃ has rearranged, moving an atom of H by 2.8 Å. Its bare levels are that slab's, and the work is measured against it."]}, "run_times": ["structure search with the learned potential PET-MAD and D3 (212 atoms): 586 s on 16 vCPUs (AMD EPYC).", "r²SCAN+rVV10 potentials and edges of a bulk crystal in our DFT code (5 atoms): 7 s on 16 vCPUs (AMD EPYC).", "HSE06 band edges of a bulk crystal in our DFT code (5 atoms): 4 s on 16 vCPUs (Intel Xeon).", "r²SCAN+rVV10 relaxation of a slab in our DFT code, 3 runs (72 to 212 atoms): 50 to 504 s each on 16 vCPUs (AMD EPYC, Intel Xeon).", "r²SCAN+rVV10 single point of a slab in our DFT code (212 atoms): 281 s on 60 vCPUs (Intel Xeon).", "r²SCAN+rVV10 single point of a slab in our DFT code, 2 runs (72 to 140 atoms): 101 to 137 s each on 16 vCPUs (AMD EPYC, Intel Xeon)."]}